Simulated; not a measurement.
{"film": "amorphous Ga–Zn oxide (Ga:Zn = 1:1)", "defect": "one F in place of an O", "series": "F atoms in place of O in amorphous Ga–Zn oxide (Ga:Zn = 1:1), from site to site", "method": "Plane-wave PAW DFT in our DFT code, at the one k-point (¼, ¼, ¼) and at the film's own fixed lattice. r²SCAN found the structures, with the middle of a smooth cutoff at 330 eV in the searches and then at 540 eV. HSE06, DD-PBE0 and HISS are single points at those structures, at 510 eV. DD-PBE0 has 1/ε∞ = 0.306 of exact exchange, by the film's calculated ε∞, and HISS is a double range-separated hybrid. An even number of electrons was relaxed without spin, and then tested for a lower magnetic state in r²SCAN, but not in the hybrids. \"HSE06, relaxed\" is no single point, but has each structure converged again in HSE06. At each charge DFT relaxed starting structures about the site. Where a first round of those gave a form of the wanted sort, with an even number of electrons, a learned potential proposed more. The lowest form of that sort was taken, which needn't be the lowest in the cell. Where hops were searched, it then settled, step by step, into any lower minimum that it reaches with its charge kept, either over less than 0.2 eV or, if that minimum is no hop away, by a way no higher than its lowest hop. The film wasn't annealed about it. At +1 it's the ion F⁻ at the chosen O's site, or within 2.5 Å of it. At −1, r²SCAN searched for a form that traps two further electrons on metals, of which one lies within 4.2 Å of that site or of the ion. Where there is none, or the level (+1/−1) lies over the conduction edge, it's a shallow donor as far as this search shows, and any such trap is at most metastable. Its starts had the ion at or beside its site, so that form and level are for an ion that has had no time to diffuse away. Parting into a neutral vacancy and a distant ion is often lower, and is estimated apart, where both were calculated. That adds the vacancy's formation energy to that of the added ion that is its cell's lowest in r²SCAN, with no interaction or barrier. Charge 0 wasn't searched, since all three traps of one electron that we tested gave it to the band in a larger cell. A hop moves the defect by over 1.5 Å, or changes which anions are bonded to each other. It keeps its charge all the way, and in r²SCAN has a barrier back of at least 0.15 eV. Ways on which the charge leaves for a band weren't aimed at, and don't count. A move of under 2.5 Å counts only if the ion both loses a metal and gains one. Changing places with an O was hardly searched. A hop may only cross the void that it's in, and leaving that can take several times as much, so the lowest doesn't show how mobile it is. Its hops were aimed at places between the film's atoms. Most leave its own site vacant, though an O may move in. Those by way of a second vacancy, which may be far lower, weren't searched. A hop's barrier is r²SCAN's highest saddle over the start, with no zero-point energy or correction for images. Where it has several, those within 0.1 eV of that one were tested too, and some lower ones, as where its prefactor is large. Its rate adds the waiting time over any of them that lengthens the wait by a quarter or more in some method. An untested one may still be the slowest. A rate is along that one way, and counts no time in any minimum but the start. A hop's end may fall further. A single hop may be undone, so these aren't the activation energies of diffusion. Climbing-image nudged elastic bands (NEBs) ran towards the likeliest neighbouring minima. A saddle was sought at each hump, and any that converged was relaxed down both sides, until saddles, or NEBs with no hump, joined the two ends, or a few rounds had run. The lowest hops found are given, with each sort of end in turn. Rates are from harmonic transition-state theory with quantum modes and no thermal expansion, times Skodje and Truhlar's tunnelling factor for a parabolic barrier. A prefactor is one saddle's rate divided by exp(−barrier/kT), so it includes the zero-point energy, which the barrier leaves out. Every method's rate has r²SCAN's prefactor, in which any other mode within 15 cm⁻¹ of zero counts as 15. The modes are the whole cell's, at the lower cutoff. Structures and charges are r²SCAN's. A way that was still unjoined after a few rounds of NEBs was dropped, unless those put it under every joined hop, in which case more were run. In, Ga and Zn count as bonded to O, F or N within 2.65, 2.35 and 2.5 Å, and to Cl within 0.35 more. Two anions are bonded within 2.1 Å, or 2.3 with Cl. A metal's count of O leaves out an added O₂. Its bond to O is broken or made if it passes that length by 0.15 Å on both sides.", "film's_making": "The film is modelled by 8 cubic, periodic and stoichiometric cells of 162 atoms, with no surface and no hydrogen of their own. A learned potential cooled each from a melt, at 10 K/ps from 1,900 to 700 K, at no pressure. r²SCAN relaxed the cells to zero pressure, though a cube keeps a shear stress of about 1 GPa, and aged them: it put a vacancy (neutral, and +2) or a proton at each O, or a hydride beside each metal atom, relaxed, undid that and relaxed again, and kept any form that was over 0.04 eV lower with no O–O or metal–metal bond. A wider search can still find lower ones. A sputtered or ALD film isn't made so, and its structure may differ.", "known_errors": "At 14 sites of seven such defects in two compositions, r²SCAN's search was repeated with about twice the starts and paths. Two, of F and Cl in an O's place, found lower starts and hadn't ended. Of the others' 14 lowest barriers, eight stayed within 0.05 eV, and six fell, by 3 to 23%, so a lower hop is often missed. Converged again in cells four times as large, in r²SCAN at the lower cutoff, 13 barriers moved by 0.06 eV (root mean square; 4% of their mean), and one of them by about 20%. Another, which moves 26 atoms, didn't converge there. At the same structures, 94 r²SCAN barriers, none of them O₂'s, differed in VASP by 0.05 eV (root mean square; 4% of their mean), and the oxide ion's by 9%. Against the RPA at the same structures, 131 barriers of F, Cl, N₂ and the oxide ion differed by 8% in r²SCAN, 4% in HSE06, 5% in DD-PBE0 and 14% in HISS (root mean squares, over their mean of 1.3 eV). These defects' prefactors weren't tested, and nor was the harmonic approximation.", "lab_check": "We know of no measured barrier or rate that is surely this defect's, so these values are unchecked.", "cell": {"atoms": "Ga36 Zn36 O90", "side_Å": 12.71, "film's_density_g/cm³": 5.17}, "site": "cell 3, site 89 (GaZn3), an O that was chosen at random, apart from its cell's others", "charges": [{"charge": "+1", "start": {"it_is": "a fluoride ion", "its_anions": [{"atom": "F", "its_metals_(and_how_many_O_each_has)": "Ga at 1.85 Å (3 O), Zn at 2.20 Å (3 O)", "Bader_charge_e": -0.79}]}, "search": "18 relaxations at neighbouring places, 20 NEBs and 16 saddles, some of which may be the same", "hops": [{"hop": "F moves to another place", "its_move_Å": 2.81, "its_metals": {"kept": "none", "lost": "GaZn", "gained": "Zn4"}, "from_its_site_at_the_start_and_the_end_Å": [0.2, 2.7], "an_O_ends_within_1_Å_of_where_it_was": false, "saddles_on_the_way": 4, "film's_change": {"furthest_move": "F by 2.81 Å", "move_over_0.5_Å": "1 F, 1 O and 1 Zn", "bonds_broken": "2 Zn–O", "bonds_made": "1 Ga–O and 2 Zn–O"}, "saddle": {"its_unstable_mode_moves_most": "F", "its_anions": [{"atom": "F", "its_metals_(and_how_many_O_each_has)": "Zn at 1.97 Å (4 O), Zn at 2.12 Å (3 O), Zn at 2.27 Å (4 O)", "Bader_charge_e": -0.8}], "atoms_within_3.5_Å_of_the_moving_F_xyz": "F 0.00 0.00 0.00; Zn -0.56 -0.91 -1.65; Zn 1.56 1.35 0.50; Zn -1.17 1.30 1.45; O 0.08 2.51 0.58; O -0.12 -0.46 2.57; O -1.19 0.78 -2.25; O 2.52 -0.23 0.97; O 0.61 -2.51 -0.84; Zn -0.53 2.38 -1.37; Zn 2.40 -1.48 -0.49; O -2.76 1.17 0.41; O -2.30 -1.72 -1.04; Ga -1.65 -1.63 2.36; Ga -3.30 -0.48 -0.08; Zn 1.87 -1.27 2.46", "imaginary_wavenumber_cm⁻¹": 40}, "end": {"it_is": "a fluoride ion", "its_anions": [{"atom": "F", "its_metals_(and_how_many_O_each_has)": "Zn at 2.00 Å (4 O), Zn at 2.04 Å (3 O), Zn at 2.22 Å (4 O), Zn at 2.39 Å (4 O)", "Bader_charge_e": -0.8}]}, "end_over_the_start_eV": {"r²SCAN": 0.93, "HSE06": 0.92, "DD-PBE0": 0.89, "HISS": 0.93, "HSE06, relaxed": 0.93}, "barrier_eV": {"r²SCAN": 1.31, "HSE06": 1.34, "DD-PBE0": 1.35, "HISS": 1.48, "HSE06, relaxed": 1.35}, "barrier's_range_across_methods": {"eV": 0.16, "percent_of_their_mean": 12}, "repeats": [{"method": "Exact exchange with RPA correlation in our DFT code, on r²SCAN's orbitals, with a screening cutoff of 200 eV and at the same k-point and structures. The program warns of so coarse a mesh, but in one InGaZnO₄ cell a 2×2×2 one moved a level and two barriers of vacancies or H by under 0.01 eV (about 1% of a barrier).", "barrier_eV": 1.28}], "zero-point_change_eV": -0.01, "rates": {"100 °C": {"prefactor_THz": 0.79, "log10_of_the_rate_per_second": {"r²SCAN": -5.9, "HSE06": -6.2, "DD-PBE0": -6.4, "HISS": -8.1, "HSE06, relaxed": -6.3}, "range_in_decades": 2.2}, "250 °C": {"prefactor_THz": 0.71, "log10_of_the_rate_per_second": {"r²SCAN": -0.8, "HSE06": -1.1, "DD-PBE0": -1.2, "HISS": -2.4, "HSE06, relaxed": -1.1}, "range_in_decades": 1.6}, "400 °C": {"prefactor_THz": 0.68, "log10_of_the_rate_per_second": {"r²SCAN": 2.0, "HSE06": 1.8, "DD-PBE0": 1.7, "HISS": 0.8, "HSE06, relaxed": 1.8}, "range_in_decades": 1.2}}}], "barriers_of_the_other_hops_that_were_found,_in_r²SCAN_at_the_lower_cutoff_eV": [2.92, 3.03, 3.14, 3.15], "notes": ["r²SCAN's search also met a minimum 0.28 eV under the start, with the defect 3.0 Å away and 6 of the atoms moved by over 0.5 Å."]}], "note_on_the_runs": "A run of rough relaxations has up to four, with the time of all and the steps of the longest.", "run_times": ["rough r²SCAN relaxations of a search, in our DFT code, 5 runs (162 atoms): 329 to 628 s each on 4 vCPUs (AMD EPYC).", "rough r²SCAN bands, with their saddles and descents, in our DFT code, 20 runs (162 atoms): 380 to 3,576 s each on 4 vCPUs (AMD EPYC, AMD EPYC 9755, Intel Xeon).", "r²SCAN saddle search and single point, in our DFT code (162 atoms): 332 s on 8 vCPUs (Intel Xeon 6975P-C).", "single points in HSE06, DD-PBE0, HISS, with the search for lower states, in our DFT code, 2 runs (162 atoms): 38 to 53 s each on one H100.", "HSE06 saddle search and single point, in our DFT code (162 atoms): 40 s on one H100.", "r²SCAN relaxation and single point, in our DFT code (162 atoms): 270 s on 8 vCPUs (AMD EPYC 9755).", "HSE06 relaxation and single point, in our DFT code (162 atoms): 22 s on one H100.", "the whole cell's rough r²SCAN force constants, by finite differences, in our DFT code, 2 runs (162 atoms): 192 to 201 s each on one H100.", "single point with r²SCAN, then the RPA, in our DFT code, 2 runs (162 atoms): 86 to 91 s each on one H100."]}